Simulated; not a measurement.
{"series": "Interstitials diffusing along the coincidence interface of C54 TiSi2(001) with N-terminated wurtzite AlN(000-1)", "what_changes": "the moving element", "about": "These values are gathered from the members' own records, and the series may have further members that aren't given here. A pair of members is compared in the methods that have both. The methods disagree on it if two put it in opposite orders, each by more than any stated margin, and it's otherwise too close to tell if one is within that margin. Signs are counted likewise. A percentage is null where the mean size is within the margin. Agreement between methods doesn't show that they're right.", "quantities": [{"quantity": "migration barrier in the easiest direction, in eV", "methods_and_checks": ["r²SCAN forms and saddles in the DFT code, from a learned potential's search, with the other methods as single points on those structures, scaled to their own lattices. They're at 0 K, with one defect in a small periodic cell. Each migration barrier counts from the lowest state in its own cell, so an interface that binds the mover can have a higher one than the crystal and still carry more. A migration barrier leaves out the cost of forming the defect. Antisites weren't sought beside a guest, while one of the host's own defects stands for any small group that was found with that atom less or more. Guests weren't tried inside the liner or cap. This sort missed its lab check, of activation energies along wires' interfaces. Differences between liners or caps were off by 0.39 eV, or 128% of their measured size. Real liners and caps are often amorphous, and ours are crystals. Unlike atoms of the wire have changed places beside the clean interface, so some may lie on the other element's sites. Sites here are named by their atoms in the clean cell. So a guest or vacancy in such an atom's place is really on the other sublattice, and its binding includes that antisite's removal, while the other element in its place restores the crystal's order."], "members": [{"member": "H as an interstitial", "note": "For H as an interstitial, at the interface: its lowest form also has Si of the clean cell over 0.7 Å from any site, as when the guest pushes an atom aside or takes its place, or the other material flexes. The relaxed hops of its routes don't pass that form, so its barriers assume equilibrium between the forms, and leaving it may take more.", "r²SCAN": 0.89, "PBEsol": 1.0, "RPBE": 0.87}, {"member": "C as an interstitial", "r²SCAN": 2.05, "PBEsol": 1.9, "RPBE": 1.79}, {"member": "N as an interstitial", "r²SCAN": 1.72, "PBEsol": 1.73, "RPBE": 1.53}, {"member": "O as an interstitial", "r²SCAN": 1.55, "PBEsol": 1.55, "RPBE": 1.3}, {"member": "the Si interstitial", "r²SCAN": 1.63, "PBEsol": 1.56, "RPBE": 1.46}, {"member": "the Ti interstitial", "note": "At the interface its lowest form is Ti on Si and what that has displaced, which in r²SCAN is 0.41 eV under the lowest listed one with no antisite. For the Ti interstitial, at the interface: its lowest form has an atom on another element's site, and might come apart.", "r²SCAN": 1.62, "PBEsol": 1.24, "RPBE": 1.39}], "agreement": {"margin": 0.05, "all methods": {"on_each_member's_sign": {"agree": 6, "disagree": 0}, "on_each_pair's_order": {"agree": 12, "disagree": 1, "too_close_to_tell": 2}}, "PBEsol against r²SCAN": {"on_each_member's_sign": {"agree": 6, "disagree": 0}, "on_each_pair's_order": {"agree": 12, "disagree": 1, "too_close_to_tell": 2}, "mean_difference": -0.08, "mean_absolute_difference_as_percent_of_the_mean_size": 7.6, "mean_absolute_difference_in_changes_between_members_as_percent_of_their_mean_size": 47.5}, "RPBE against r²SCAN": {"on_each_member's_sign": {"agree": 6, "disagree": 0}, "on_each_pair's_order": {"agree": 14, "disagree": 0, "too_close_to_tell": 1}, "mean_difference": -0.187, "mean_absolute_difference_as_percent_of_the_mean_size": 11.8, "mean_absolute_difference_in_changes_between_members_as_percent_of_their_mean_size": 23.4}}}, {"quantity": "segregation energy of the lowest state, in eV (negative where it's bound)", "methods_and_checks": [{"for": ["H as an interstitial", "C as an interstitial", "N as an interstitial", "O as an interstitial", "the Si interstitial"], "about": "r²SCAN forms and saddles in the DFT code, from a learned potential's search, with the other methods as single points on those structures, scaled to their own lattices. They're at 0 K, with one defect in a small periodic cell. Each migration barrier counts from the lowest state in its own cell, so an interface that binds the mover can have a higher one than the crystal and still carry more. A migration barrier leaves out the cost of forming the defect. Antisites weren't sought beside a guest, while one of the host's own defects stands for any small group that was found with that atom less or more. Guests weren't tried inside the liner or cap. This sort missed its lab check, of activation energies along wires' interfaces. Differences between liners or caps were off by 0.39 eV, or 128% of their measured size. Real liners and caps are often amorphous, and ours are crystals. Unlike atoms of the wire have changed places beside the clean interface, so some may lie on the other element's sites. Sites here are named by their atoms in the clean cell. So a guest or vacancy in such an atom's place is really on the other sublattice, and its binding includes that antisite's removal, while the other element in its place restores the crystal's order."}, {"for": ["the Ti interstitial"], "about": "r²SCAN forms and saddles in the DFT code, from a learned potential's search, with the other methods as single points on those structures, scaled to their own lattices. They're at 0 K, with one defect in a small periodic cell. Each migration barrier counts from the lowest state in its own cell, so an interface that binds the mover can have a higher one than the crystal and still carry more. A migration barrier leaves out the cost of forming the defect. Antisites weren't sought beside a guest, while one of the host's own defects stands for any small group that was found with that atom less or more. Guests weren't tried inside the liner or cap. This sort missed its lab check, of activation energies along wires' interfaces. Differences between liners or caps were off by 0.39 eV, or 128% of their measured size. Real liners and caps are often amorphous, and ours are crystals. The perfect crystal's energy, from which a segregation energy counts, is corrected to a cell of 384 sites, by r²SCAN's change there, in every method. Unlike atoms of the wire have changed places beside the clean interface, so some may lie on the other element's sites. Sites here are named by their atoms in the clean cell. So a guest or vacancy in such an atom's place is really on the other sublattice, and its binding includes that antisite's removal, while the other element in its place restores the crystal's order."}], "members": [{"member": "H as an interstitial", "note": "For H as an interstitial, at the interface: its lowest form also has Si of the clean cell over 0.7 Å from any site, as when the guest pushes an atom aside or takes its place, or the other material flexes. The relaxed hops of its routes don't pass that form, so its barriers assume equilibrium between the forms, and leaving it may take more.", "r²SCAN": -0.78, "PBEsol": -0.77, "RPBE": -0.74}, {"member": "C as an interstitial", "r²SCAN": -2.37, "PBEsol": -2.16, "RPBE": -2.16}, {"member": "N as an interstitial", "r²SCAN": -2.16, "PBEsol": -2.12, "RPBE": -1.99}, {"member": "O as an interstitial", "r²SCAN": -2.88, "PBEsol": -2.74, "RPBE": -2.67}, {"member": "the Si interstitial", "r²SCAN": -2.94, "PBEsol": -2.89, "RPBE": -2.79}, {"member": "the Ti interstitial", "note": "At the interface its lowest form is Ti on Si and what that has displaced, which in r²SCAN is 0.41 eV under the lowest listed one with no antisite. For the Ti interstitial, at the interface: its lowest form has an atom on another element's site, and might come apart. For the Ti interstitial, in the perfect crystal: its route in any direction passes a form with an atom on another element's site, and such routes weren't sought systematically.", "r²SCAN": -3.16, "PBEsol": -3.07, "RPBE": -2.97}], "agreement": {"margin": 0.05, "all methods": {"on_each_member's_sign": {"agree": 6, "disagree": 0}, "on_each_pair's_order": {"agree": 14, "disagree": 0, "too_close_to_tell": 1}}, "PBEsol against r²SCAN": {"on_each_member's_sign": {"agree": 6, "disagree": 0}, "on_each_pair's_order": {"agree": 14, "disagree": 0, "too_close_to_tell": 1}, "mean_difference": 0.09, "mean_absolute_difference_as_percent_of_the_mean_size": 3.8, "mean_absolute_difference_in_changes_between_members_as_percent_of_their_mean_size": 9.1}, "RPBE against r²SCAN": {"on_each_member's_sign": {"agree": 6, "disagree": 0}, "on_each_pair's_order": {"agree": 15, "disagree": 0}, "mean_difference": 0.162, "mean_absolute_difference_as_percent_of_the_mean_size": 6.8, "mean_absolute_difference_in_changes_between_members_as_percent_of_their_mean_size": 7.1}}}, {"quantity": "migration barrier in the easiest direction less the perfect crystal's, in eV", "methods_and_checks": ["r²SCAN forms and saddles in the DFT code, from a learned potential's search, with the other methods as single points on those structures, scaled to their own lattices. They're at 0 K, with one defect in a small periodic cell. Each migration barrier counts from the lowest state in its own cell, so an interface that binds the mover can have a higher one than the crystal and still carry more. A migration barrier leaves out the cost of forming the defect. Antisites weren't sought beside a guest, while one of the host's own defects stands for any small group that was found with that atom less or more. Guests weren't tried inside the liner or cap. This sort missed its lab check, of activation energies along wires' interfaces. Differences between liners or caps were off by 0.39 eV, or 128% of their measured size. Real liners and caps are often amorphous, and ours are crystals. Unlike atoms of the wire have changed places beside the clean interface, so some may lie on the other element's sites. Sites here are named by their atoms in the clean cell. So a guest or vacancy in such an atom's place is really on the other sublattice, and its binding includes that antisite's removal, while the other element in its place restores the crystal's order."], "members": [{"member": "H as an interstitial", "note": "For H as an interstitial, at the interface: its lowest form also has Si of the clean cell over 0.7 Å from any site, as when the guest pushes an atom aside or takes its place, or the other material flexes. The relaxed hops of its routes don't pass that form, so its barriers assume equilibrium between the forms, and leaving it may take more.", "r²SCAN": 0.5, "PBEsol": 0.56, "RPBE": 0.49}, {"member": "C as an interstitial", "r²SCAN": 1.07, "PBEsol": 0.95, "RPBE": 0.96}, {"member": "N as an interstitial", "r²SCAN": 0.79, "PBEsol": 0.92, "RPBE": 0.71}, {"member": "O as an interstitial", "r²SCAN": 1.09, "PBEsol": 1.19, "RPBE": 0.95}, {"member": "the Si interstitial", "r²SCAN": 1.57, "PBEsol": 1.46, "RPBE": 1.38}, {"member": "the Ti interstitial", "note": "At the interface its lowest form is Ti on Si and what that has displaced, which in r²SCAN is 0.41 eV under the lowest listed one with no antisite. For the Ti interstitial, at the interface: its lowest form has an atom on another element's site, and might come apart. For the Ti interstitial, in the perfect crystal: its route in any direction passes a form with an atom on another element's site, and such routes weren't sought systematically.", "r²SCAN": 0.54, "PBEsol": 0.15, "RPBE": 0.44}], "agreement": {"margin": 0.05, "all methods": {"on_each_member's_sign": {"agree": 6, "disagree": 0}, "on_each_pair's_order": {"agree": 12, "disagree": 0, "too_close_to_tell": 3}}, "PBEsol against r²SCAN": {"on_each_member's_sign": {"agree": 6, "disagree": 0}, "on_each_pair's_order": {"agree": 12, "disagree": 0, "too_close_to_tell": 3}, "mean_difference": -0.055, "mean_absolute_difference_as_percent_of_the_mean_size": 16.4, "mean_absolute_difference_in_changes_between_members_as_percent_of_their_mean_size": 47.1}, "RPBE against r²SCAN": {"on_each_member's_sign": {"agree": 6, "disagree": 0}, "on_each_pair's_order": {"agree": 13, "disagree": 0, "too_close_to_tell": 2}, "mean_difference": -0.105, "mean_absolute_difference_as_percent_of_the_mean_size": 11.3, "mean_absolute_difference_in_changes_between_members_as_percent_of_their_mean_size": 15.0}}}, {"quantity": "activation energy of that mover's dilute flux in the easiest direction less the perfect crystal's, in eV (with the segregation energy counted)", "methods_and_checks": [{"for": ["H as an interstitial", "C as an interstitial", "N as an interstitial", "O as an interstitial", "the Si interstitial"], "about": "r²SCAN forms and saddles in the DFT code, from a learned potential's search, with the other methods as single points on those structures, scaled to their own lattices. They're at 0 K, with one defect in a small periodic cell. Each migration barrier counts from the lowest state in its own cell, so an interface that binds the mover can have a higher one than the crystal and still carry more. A migration barrier leaves out the cost of forming the defect. Antisites weren't sought beside a guest, while one of the host's own defects stands for any small group that was found with that atom less or more. Guests weren't tried inside the liner or cap. This sort missed its lab check, of activation energies along wires' interfaces. Differences between liners or caps were off by 0.39 eV, or 128% of their measured size. Real liners and caps are often amorphous, and ours are crystals. Unlike atoms of the wire have changed places beside the clean interface, so some may lie on the other element's sites. Sites here are named by their atoms in the clean cell. So a guest or vacancy in such an atom's place is really on the other sublattice, and its binding includes that antisite's removal, while the other element in its place restores the crystal's order."}, {"for": ["the Ti interstitial"], "about": "r²SCAN forms and saddles in the DFT code, from a learned potential's search, with the other methods as single points on those structures, scaled to their own lattices. They're at 0 K, with one defect in a small periodic cell. Each migration barrier counts from the lowest state in its own cell, so an interface that binds the mover can have a higher one than the crystal and still carry more. A migration barrier leaves out the cost of forming the defect. Antisites weren't sought beside a guest, while one of the host's own defects stands for any small group that was found with that atom less or more. Guests weren't tried inside the liner or cap. This sort missed its lab check, of activation energies along wires' interfaces. Differences between liners or caps were off by 0.39 eV, or 128% of their measured size. Real liners and caps are often amorphous, and ours are crystals. The perfect crystal's energy, from which a segregation energy counts, is corrected to a cell of 384 sites, by r²SCAN's change there, in every method. Unlike atoms of the wire have changed places beside the clean interface, so some may lie on the other element's sites. Sites here are named by their atoms in the clean cell. So a guest or vacancy in such an atom's place is really on the other sublattice, and its binding includes that antisite's removal, while the other element in its place restores the crystal's order."}], "members": [{"member": "H as an interstitial", "note": "For H as an interstitial, at the interface: its lowest form also has Si of the clean cell over 0.7 Å from any site, as when the guest pushes an atom aside or takes its place, or the other material flexes. The relaxed hops of its routes don't pass that form, so its barriers assume equilibrium between the forms, and leaving it may take more.", "r²SCAN": -0.28, "PBEsol": -0.21, "RPBE": -0.26}, {"member": "C as an interstitial", "r²SCAN": -1.29, "PBEsol": -1.21, "RPBE": -1.2}, {"member": "N as an interstitial", "r²SCAN": -1.37, "PBEsol": -1.21, "RPBE": -1.28}, {"member": "O as an interstitial", "r²SCAN": -1.79, "PBEsol": -1.55, "RPBE": -1.72}, {"member": "the Si interstitial", "r²SCAN": -1.37, "PBEsol": -1.43, "RPBE": -1.41}, {"member": "the Ti interstitial", "note": "At the interface its lowest form is Ti on Si and what that has displaced, which in r²SCAN is 0.41 eV under the lowest listed one with no antisite. For the Ti interstitial, at the interface: its lowest form has an atom on another element's site, and might come apart. For the Ti interstitial, in the perfect crystal: its route in any direction passes a form with an atom on another element's site, and such routes weren't sought systematically.", "r²SCAN": -2.62, "PBEsol": -2.92, "RPBE": -2.53}], "agreement": {"margin": 0.05, "all methods": {"on_each_member's_sign": {"agree": 6, "disagree": 0}, "on_each_pair's_order": {"agree": 13, "disagree": 0, "too_close_to_tell": 2}}, "PBEsol against r²SCAN": {"on_each_member's_sign": {"agree": 6, "disagree": 0}, "on_each_pair's_order": {"agree": 13, "disagree": 0, "too_close_to_tell": 2}, "mean_difference": 0.0317, "mean_absolute_difference_as_percent_of_the_mean_size": 10.4, "mean_absolute_difference_in_changes_between_members_as_percent_of_their_mean_size": 25.5}, "RPBE against r²SCAN": {"on_each_member's_sign": {"agree": 6, "disagree": 0}, "on_each_pair's_order": {"agree": 14, "disagree": 0, "too_close_to_tell": 1}, "mean_difference": 0.0533, "mean_absolute_difference_as_percent_of_the_mean_size": 4.6, "mean_absolute_difference_in_changes_between_members_as_percent_of_their_mean_size": 6.7}}}]}